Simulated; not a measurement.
{"formula": "Y4RhSnGe4", "space_group": "C2/m", "property": "plasma frequency and Fermi velocity", "method": {"name": "r²SCAN", "program": "The DFT code and BoltzTraP2 26.3.1", "known_error": "In our tests on 28 metals, its plasma frequencies missed the measured ones by 13% in the median and were mostly too high, most of all in the magnets Fe and FeSn, at 1.7 and 2.6 times the measured."}, "notes": ["BoltzTraP2 interpolated the bands from 1130 irreducible k-points. The sums over the Fermi surface are at 300 K, without spin–orbit coupling. The plasma frequency is Drude's, unscreened. All electrons are taken to have one mean free path λ, which isn't calculated. Correlations that make electrons heavier are left out."], "values": {"plasma_frequency_eV": 2.11, "rms_fermi_velocity_1e5_m_per_s": 3.17, "resistivity_times_mean_free_path_1e-16_ohm_m2": 37.5, "lowest_plasma_frequency_eV": 1.66, "highest_plasma_frequency_eV": 2.45, "resistivity_times_mean_free_path_along_best_axis_1e-16_ohm_m2": 30.1, "resistivity_times_mean_free_path_along_worst_axis_1e-16_ohm_m2": 54.9}, "structure": {"cell": {"a": 20.336, "b": 4.238, "c": 10.398, "beta": 104.62}, "sites": [["Y", "4i", 0.277, 0, 0.1555], ["Y", "4i", 0.3726, 0, 0.5071], ["Y", "4i", 0.3725, 0, 0.86], ["Y", "4i", 0.457, 0, 0.2246], ["Rh", "4i", 0.2402, 0, 0.6026], ["Sn", "2a", 0, 0, 0], ["Sn", "2c", 0, 0, 0.5], ["Ge", "4i", 0.0624, 0, 0.2818], ["Ge", "4i", 0.1356, 0, 0.6935], ["Ge", "4i", 0.1474, 0, 0.9508], ["Ge", "4i", 0.1963, 0, 0.351]], "relaxed_in": "r²SCAN", "starting_structure": "a guess, made by putting other elements into another crystal's structure, and relaxing or resizing it with learned potentials"}, "ground_state": {"method": "r²SCAN", "program": "dft", "energy_above_hull_meV_per_atom": 0, "magnetic_order": "none"}, "notes_on_the_results": {"notes": ["The plasma frequency is 2.45 eV at 6° from c, 2.14 along b and 1.66 at 6° from the normal to the bc plane, with a root mean square of 2.11. On their own k-mesh, these sums have 0.37 states per eV and atom at the Fermi level.", "The resistivity times λ is 30.1 × 10⁻¹⁶ Ω m² at 8° from c, 35.1 along b and 54.9 at 8° from the normal to the bc plane, with a harmonic mean of 37.5."]}, "run_times": {"this_property": ["r²SCAN single point with band energies, 7 runs (20 atoms, 120 k-points): from 26 s (bands at 60 k-points) to 2.5 min (bands at 1,130 k-points) on 16 vCPUs, summing to 8.7 min.", "BoltzTraP2, band interpolation and Boltzmann transport, 4 runs (20 atoms, 8 bands): from 3 s (60 irreducible k-points) to 9 s (1,130 irreducible k-points) on 4 vCPUs (AMD EPYC), summing to 19 s.", "Together these used 2.3 vCPU-hours."]}}